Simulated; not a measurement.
{"series": "Adsorption of compounds of Hf on bare GaN(10-10)", "what_changes": "the ligands", "about": "These values are gathered from the members' own records, and the series may have further members that aren't given here. A pair of members is compared in the methods that have both. The methods disagree on it if two put it in opposite orders, each by more than any stated margin, and it's otherwise too close to tell if one is within that margin. Signs are counted likewise. A percentage is null where the mean size is within the margin. Agreement between methods doesn't show that they're right.", "quantities": [{"quantity": "adsorption energy, in eV", "methods_and_checks": ["Plane-wave PAW DFT, with one adsorbate in a periodic slab's cell. A learned potential proposed the poses, r²SCAN+rVV10 relaxed the best, and the other functionals took its lowest structure, which they relaxed again on metals and left as it was elsewhere, so another form may be lower in them. Each value is for the lowest structure found in which the adsorbate stays whole, counted from the clean slab and the free adsorbate, and is negative for binding. A member that reacted in every start, or in effect in its lowest structure, is missing. Reactions weren't searched for and no barrier was calculated, so a member with no remark on a lower product may be only metastable too. Members can also differ in their cell, as each one's coverage shows, and unlike surfaces in their slab's thickness and in how fully they're ended."], "members": [{"member": "HfCl4", "note": "1.0 per nm²; Hf bonded to the surface's N at 2.10 Å; its class is unchecked against measurements", "r²SCAN+rVV10": -3.96, "rev-vdW-DF2": -3.43, "RPBE-D3": -3.29, "HSE06-D3": -4.37, "ωB97M-V": -4.16}, {"member": "Hf(NMe2)4", "note": "0.6 per nm²; Hf bonded to the surface's N at 2.15 Å; its class is unchecked against measurements", "r²SCAN+rVV10": -4.76, "rev-vdW-DF2": -4.11, "RPBE-D3": -4.16, "HSE06-D3": -4.99, "ωB97M-V": -5.06}, {"member": "HfCp(NMe2)3", "note": "0.6 per nm²; Hf bonded to the surface's N at 2.21 Å, with 2 Hf–N bonds much stretched; the search also met a lower product of a reaction, at -3.88 eV in r²SCAN+rVV10; its class is unchecked against measurements; its own record has a doubt", "r²SCAN+rVV10": -3.65, "rev-vdW-DF2": -3.08, "RPBE-D3": -3.11, "HSE06-D3": -3.95, "ωB97M-V": -4.0}, {"member": "Hf(NEtMe)4", "note": "0.6 per nm²; Hf bonded to the surface's N at 2.15 Å, with 1 Hf–N bond much stretched; its class is unchecked against measurements; its own record has a doubt", "r²SCAN+rVV10": -4.58, "rev-vdW-DF2": -3.91, "RPBE-D3": -3.97, "HSE06-D3": -4.88, "ωB97M-V": -4.92}], "agreement": {"margin": 0.05, "all methods": {"on_each_member's_sign": {"agree": 4, "disagree": 0}, "on_each_pair's_order": {"agree": 6, "disagree": 0}}, "rev-vdW-DF2 against r²SCAN+rVV10": {"on_each_member's_sign": {"agree": 4, "disagree": 0}, "on_each_pair's_order": {"agree": 6, "disagree": 0}, "mean_difference": 0.605, "mean_absolute_difference_as_percent_of_the_mean_size": 14.3, "mean_absolute_difference_in_changes_between_members_as_percent_of_their_mean_size": 12.7}, "RPBE-D3 against r²SCAN+rVV10": {"on_each_member's_sign": {"agree": 4, "disagree": 0}, "on_each_pair's_order": {"agree": 6, "disagree": 0}, "mean_difference": 0.605, "mean_absolute_difference_as_percent_of_the_mean_size": 14.3, "mean_absolute_difference_in_changes_between_members_as_percent_of_their_mean_size": 10.1}, "HSE06-D3 against r²SCAN+rVV10": {"on_each_member's_sign": {"agree": 4, "disagree": 0}, "on_each_pair's_order": {"agree": 6, "disagree": 0}, "mean_difference": -0.31, "mean_absolute_difference_as_percent_of_the_mean_size": 7.3, "mean_absolute_difference_in_changes_between_members_as_percent_of_their_mean_size": 13.7}, "ωB97M-V against r²SCAN+rVV10": {"on_each_member's_sign": {"agree": 4, "disagree": 0}, "on_each_pair's_order": {"agree": 6, "disagree": 0}, "mean_difference": -0.297, "mean_absolute_difference_as_percent_of_the_mean_size": 7.0, "mean_absolute_difference_in_changes_between_members_as_percent_of_their_mean_size": 12.4}}}]}